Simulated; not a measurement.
{"reaction": "In(CH3)3 + SiH4 → In(SiH3)(CH3)2 + CH4", "what": "Silylation in the gas: the SiH3 of SiH4 takes the place of CH3 on In, and that leaves with its H.", "about": "One reaction of two uncharged molecules in the gas. The first is a precursor for atomic layer or chemical vapour deposition, a fragment of one or the product of its earlier exchanges, and the other a co-reactant, etchant, by-product or radical that it may meet. Such reactions run where doses overlap, and are only analogues of those on a surface. The reaction was listed by rule, so the same pair may react faster in another way, and its molecules may never have been made. Each is taken as a monomer, though some, such as BH3 and many of Al's, dimerise. Formulas show which atoms are joined, and no multiple bonds.", "method": {"program": "PySCF 2.15.1, in Gaussian basis sets with density fitting. Elements beyond Kr have scalar-relativistic core potentials, and lighter ones no relativity.", "search": "The learned potential OrbMol-v2 searched each molecule's shapes, conformers and spins. It sought the path from random guesses with the bonds half made, and by drawing the free molecules together, and followed each saddle down on both sides. Isomers of one complex are taken to interconvert freely.", "structures": "The lowest few forms of each molecule and the lowest path's saddles were relaxed in ωB97X-D3(BJ), in def2-TZVP with def2-SVP on C and H. So were that path's intermediates, and the reactants' complex and the deepest one where the potential binds them by over 34 kJ/mol, in one whole spin. That functional also gave the harmonic vibrations (by finite differences), the dipoles, the Mayer bond orders and the Hirshfeld charges, whose free atoms are spherical, spin-restricted Hartree–Fock ones.", "energies": "Single points on those structures in def2-TZVPD, with no counterpoise correction. ωB97M-V is the main method, and each molecule has the spin that is lowest in it. Open shells are unrestricted, and so is a singlet saddle, pair's complex or molecule with a partly filled d shell, where ωB97X-D3(BJ) finds that lower. Those states were tested for stability only in that functional, from which the others start. The d⁰ molecules of Cr, Ru and Os were tested too, unless a doubt says otherwise, but are taken as open shells only where all four functionals prefer that by 8 kJ/mol or more, since exact exchange favours it. Other singlet molecules are restricted and untested. r²SCAN has no exact exchange, and usually puts barriers too low. Spin–orbit coupling is left out, but for the levels of free O, OH and halogen atoms, which are from separate first-order PBE0 runs in our DFT code.", "CCSD(T)": "On restricted Hartree–Fock orbitals with a frozen core, in def2-TZVPP, plus MP2's change on going to def2-QZVPP. It isn't extrapolated to a complete basis. Transition metals' outer s and p shells, and the d shells of Ga to Br and In to I, are correlated in these valence bases with no counterpoise correction, which overbinds their saddles and complexes (by up to 26 kJ/mol, or 39%, in a few tests in MP2).", "thermal_terms": "Ideal gases at 1 bar, of rigid rotors with unscaled harmonic vibrations, each in one conformer. The entropy of modes under about 100 cm⁻¹ is damped by Grimme's formula. All the methods share these terms.", "rates": "Transition-state theory from the free reactants over each saddle, with Eckart's tunnelling. That is in series with their meeting, as hard spheres 5 Å across, and with the products' parting, by detailed balance with such a meeting (or for a single product, with its falling apart at kT/h). They're forward rates, in the limit of high pressure, with any complex in a steady state. An error of 10 kJ/mol changes one eightfold at 300 °C. The shared entropies' error can be tenfold too, and isn't in the spread."}, "known_errors": ["Against measurements on small molecules, ωB97M-V missed three of our five marks. Its reaction enthalpies are off by 7 kJ/mol on average (8%) in 27 cases with no transition metal, which passed, and by 20 (24%) in 14 with one, which missed. Its 16 rates of abstraction are off threefold on average, which passed. Its 12 other rates are off twentyfold, and their changes between like cases by 106%, which missed. The worst are its only two of transition metals: Ti(NMe2)4 with NH3 is ten million times too slow, for no known reason, and Fe(CO)4 with H2, which changes spin, 20,000 times too fast. Its 20 activation energies are off by 7 kJ/mol (42%), which missed. In that order CCSD(T), which lacks that Ti case, is off by 6%, 16%, elevenfold, eightfold and 21%. Four more cases have no calculated rate. Nearly all the rates are of silanes and germanes, and none is of Mo, W, Ru, Rh or Ir, nor of an exchange between centres, a silylation, an addition to an oxo or a transfer of O.", "In 47 random cases with a rate, most of them small, a separate search from other random starts gave one over ten times higher in 1 (2%), by 300,000 times, and over ten times lower in 2.", "DFT refines only the potential's lowest saddle for a stage, unless that fails. "], "molecules": {"In(CH3)3": {"spin": "singlet", "reacting_bonds": ["In–C 2.15 Å, order 1.03"], "charges_e": ["In +0.60"], "dipole_D": 0.01, "symmetry_number": 6}, "SiH4": {"spin": "singlet", "reacting_bonds": ["H–Si 1.48 Å, order 0.96"], "dipole_D": 0.0, "symmetry_number": 12}, "In(SiH3)(CH3)2": {"spin": "singlet", "reacting_bonds": ["In–Si 2.55 Å, order 0.92"], "charges_e": ["In +0.51"], "dipole_D": 1.06, "symmetry_number": 2}, "CH4": {"spin": "singlet", "reacting_bonds": ["H–C 1.10 Å, order 1.00"], "dipole_D": 0.0, "symmetry_number": 12}}, "reaction_enthalpy_at_298_K_kJ_mol": {"ωB97M-V": -46.6, "PW6B95-D3(BJ)": -54.1, "PBE0-D3(BJ)": -57.0, "r²SCAN-D4": -54.0, "CCSD(T)": -44.9, "range": "12.1 kJ/mol, 24% of their mean size", "signs": "agree"}, "of_which_zero_point_kJ_mol": 7.0, "reaction_entropy_at_298_K_J_mol_K": 0.5, "ωB97M-V_reaction_free_energy_at_1_bar_kJ_mol": {"100 °C": -46.7, "200 °C": -46.5, "300 °C": -46.3, "400 °C": -46.0}, "paths": [{"whole_spin": "singlet", "tries": 128, "path": "The lowest found. A lower one may exist.", "stages": [{"saddle_between": "the reactants' complex and the products' complex, by descents on the potential, whose saddle is like this one", "imaginary_mode_cm-1": "1502i", "enthalpy_over_the_free_reactants_at_298_K_kJ_mol": {"ωB97M-V": 155.3, "PW6B95-D3(BJ)": 143.7, "PBE0-D3(BJ)": 127.7, "r²SCAN-D4": 123.4, "CCSD(T)": 147.6, "range": "31.9 kJ/mol, 23% of their mean size", "signs": "agree"}, "of_which_zero_point_kJ_mol": 0.4, "entropy_at_298_K_J_mol_K": -135.0, "parting": ["In–C 2.38 Å, order 0.55", "H–Si 1.86 Å, order 0.43"], "forming": ["In–Si 2.82 Å, order 0.40", "H–C 1.56 Å, order 0.35"], "other_bonds_between_the_two": ["In–H 1.87 Å, order 0.19"], "charge_on_the_first_reactants_atoms_e": 0.08, "structure_Å": "In 0.00 0.00 0.00; C -1.72 -1.17 -0.48; H -2.64 -0.69 -0.11; H -1.79 -1.27 -1.57; H -1.64 -2.17 -0.03; C 1.01 0.91 1.64; H 1.40 0.14 2.32; H 0.34 1.57 2.21; H 1.85 1.51 1.26; C 1.71 -0.72 -1.49; H 1.90 -1.63 -0.90; H 1.45 -1.04 -2.51; H 2.65 -0.14 -1.52; Si -0.16 2.11 -1.87; H 0.94 3.12 -1.95; H -0.68 1.88 -3.24; H -1.26 2.75 -1.09; H 0.82 0.55 -1.59"}]}], "rates": {"°C": [100, 200, 300, 400], "log10_rate_constant_cm3_per_molecule_and_s": {"ωB97M-V": [-34.4, -30.0, -27.1, -24.9], "PW6B95-D3(BJ)": [-32.8, -28.8, -26.0, -24.0], "PBE0-D3(BJ)": [-30.5, -27.0, -24.6, -22.8], "r²SCAN-D4": [-29.9, -26.5, -24.2, -22.5], "CCSD(T)": [-33.3, -29.2, -26.4, -24.4], "range": [4.5, 3.5, 2.9, 2.4]}, "ωB97M-V_log10_chance_per_collision": [-25.0, -20.7, -17.8, -15.7], "ωB97M-V_limited_at_300_°C_by": "a saddle", "ωB97M-V_tunnelling_factor_at_the_highest_saddle": [7.3, 2.9, 2.0, 1.6]}, "run_times": ["search over shapes, conformers and spins, with the learned potential OrbMol-v2, 4 runs (5 to 13 atoms): 9 to 21 s each on 4 vCPUs (AMD EPYC, Intel Xeon).", "ωB97X-D3(BJ) relaxations and vibrations, and single points in four functionals, in PySCF, 3 runs (5 to 13 atoms): 15 to 356 s each on 4 vCPUs (AMD EPYC).", "ωB97X-D3(BJ) relaxations and vibrations, and single points in four functionals, in PySCF (13 atoms): 247 s on 8 vCPUs (AMD EPYC).", "search for a reaction's path, with the learned potential OrbMol-v2, 2 runs (18 atoms): 464 to 528 s each on 16 vCPUs (AMD EPYC).", "ωB97X-D3(BJ) saddle search and vibrations, and single points in four functionals, in PySCF (18 atoms): 628 s on 8 vCPUs (AMD EPYC).", "CCSD(T) in a triple-zeta basis, and MP2 in that and a quadruple-zeta one, in PySCF (18 atoms): 1,957 s on 16 vCPUs (Intel Xeon).", "CCSD(T) in a triple-zeta basis, and MP2 in that and a quadruple-zeta one, in PySCF, 2 runs (13 atoms): 517 to 716 s each on 8 vCPUs (AMD EPYC).", "CCSD(T) in a triple-zeta basis, and MP2 in that and a quadruple-zeta one, in PySCF, 2 runs (5 atoms): 7 to 38 s each on 4 vCPUs (AMD EPYC)."]}